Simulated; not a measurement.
{"subject": "Segregation of O to the Σ13 (431)[-111] symmetric tilt boundary of Cu (fcc)", "series": ["Guests at the Σ13 (431)[-111] symmetric tilt boundary of Cu (fcc), in which the guest changes", "O at the grain boundaries of Cu (fcc), in which the boundary changes", "O at the Σ13 (431)[-111] symmetric tilt boundary of fcc metals, in which the host changes"], "method": "Plane-wave PAW r²SCAN, at a cutoff of 540 eV, with no spin–orbit coupling, zero-point energy or entropy. The periodic cell has 204 sites and one guest for every 0.98 nm² of the boundary, 9.8 Å from its images. Its size is fixed, and its second boundary, whose atoms are held, is 12.2 Å away. The learned potential PET-MAD proposed forms at the boundary from 72 starts. r²SCAN relaxed 7 of those forms, mostly the likeliest to be lowest. The perfect crystal, in a cell of 108 sites, was searched likewise. The starts had the guest both on sites and in holes, and an atom that it replaces goes to the perfect crystal. A guest beside a vacancy wasn't tried, and a large one may lie lower there. Relaxations ran to 0.015 eV/Å, looser than the program's default, on 4 k-points with a Gaussian smearing of 0.25 eV. Each energy is a single point on 25 k-points, at a smearing of 0.15 eV, with a search for lower electronic states, extrapolated to no smearing. In those the program solves a few k-points and interpolates to the rest, which isn't its default, and the search's trials take a coarser mesh. The other cells' meshes are about as dense. The other methods are such single points on r²SCAN's lowest structures, scaled to their own volume of Cu: PBEsol (510 eV, lengths × 0.9964) and RPBE (510 eV, lengths × 1.0269). Neighbours are an element's atoms up to 1.25 times as far as its nearest. A segregation energy is a form's energy less that of the guest's lowest form in the perfect crystal, so a negative one means that the boundary binds it. Whether the guest would dissolve or precipitate isn't tested.", "known_errors": "In our tests on 14 cases in metals, twice the area moved the lowest segregation energy by 0.04 eV on average (6% of the mean size, and at most 0.20 eV), and the change in the work of separation by 0.05 eV on average (5% of the mean size, and at most 0.39 eV). Harder searches on other potentials found a form over 0.05 eV lower, in the bulk or at the boundary, in none of 40 random cases, and on the faces in 1 of 40.", "lab_check": "This sort missed its lab check, of segregation energies in metals. Differences between guests' enthalpies in one metal were off by 0.43 eV, or 139% of their measured size. The median of three of our higher-energy boundaries stood for a polycrystal. Ours is the lowest site's energy at 0 K, while a measurement is made hot, and averages over many sites.", "clean_boundary": {"method": "r²SCAN", "crystal": "fcc", "sigma": 13, "disorientation_deg": 27.8, "energy_J_m2": 0.94, "excess_volume_A": 0.28, "work_of_separation_J_m2": 2.81, "roomiest_hole_radius_A": 1.92, "roomiest_hole_radius_in_the_bulk_A": 1.79, "repeat_in_coincidence_cells": 1, "found_by": "A search of 692 trials on interatomic potentials, ranked by the learned PET-MAD, varied the grains' slide, the boundary's number of atoms and its repeat, at the crystal's composition. r²SCAN relaxed the lowest candidates, and this is the lowest of those that ended soundly, or the simplest that ties with it. Another form lies within 3% of its energy."}, "in_the_perfect_crystal": [{"form": "interstitial", "r²SCAN": {"nearest_site_of_the_clean_cell_A": 1.79, "guest_to_neighbours_A": {"Cu": [1.96, 1.96, 1.96, 1.96, 1.97, 1.97]}, "guest_Voronoi_volume_A3": 7.6, "largest_move_of_the_host_A": 0.18, "guest_Bader_charge_e": -1.17}}, {"form": "in place of Cu", "r²SCAN": {"site_without_the_guest": {"neighbours": "12 Cu at a mean 2.53 Å", "Voronoi_volume_A3": 11.4}, "guest_off_that_site_A": 0.98, "guest_to_neighbours_A": {"Cu": [2.0, 2.0, 2.0, 2.01]}, "guest_Voronoi_volume_A3": 10.8, "largest_move_of_the_host_A": 0.07, "guest_Bader_charge_e": -1.06, "above_the_lowest_eV": 0.28}}], "at_the_boundary": [{"form": "in place of Cu, on the plane", "such_places_per_nm2": 3.07, "r²SCAN": {"site_without_the_guest": {"neighbours": "9 Cu at a mean 2.42 Å", "Voronoi_volume_A3": 11.4}, "guest_off_that_site_A": 0.81, "guest_to_neighbours_A": {"Cu": [1.97, 1.99, 2.01, 2.01, 2.25]}, "guest_Voronoi_volume_A3": 10.3, "largest_move_of_the_host_A": 0.33, "guest_Bader_charge_e": -1.1, "segregation_energy_eV": -1.21}}, {"form": "interstitial, 1.2 Å from the plane", "such_places_per_nm2": 6.14, "r²SCAN": {"nearest_site_of_the_clean_cell_A": 1.28, "guest_to_neighbours_A": {"Cu": [1.94, 1.98, 2.01, 2.01, 2.3]}, "guest_Voronoi_volume_A3": 10.0, "largest_move_of_the_host_A": 0.7, "guest_Bader_charge_e": -1.09, "segregation_energy_eV": -1.06}}, {"form": "interstitial, 1.1 Å from the plane", "such_places_per_nm2": 6.14, "r²SCAN": {"nearest_site_of_the_clean_cell_A": 1.67, "guest_to_neighbours_A": {"Cu": [2.01, 2.03, 2.03, 2.04, 2.1, 2.25]}, "guest_Voronoi_volume_A3": 9.1, "largest_move_of_the_host_A": 0.43, "guest_Bader_charge_e": -1.12, "segregation_energy_eV": -1.03}}, {"form": "interstitial, on the plane", "such_places_per_nm2": 3.07, "r²SCAN": {"nearest_site_of_the_clean_cell_A": 1.42, "guest_to_neighbours_A": {"Cu": [1.93, 1.98, 2.01, 2.03, 2.04]}, "guest_Voronoi_volume_A3": 9.7, "largest_move_of_the_host_A": 0.77, "guest_Bader_charge_e": -1.1, "segregation_energy_eV": -1.0}}, {"form": "interstitial, on the plane", "such_places_per_nm2": 3.07, "r²SCAN": {"nearest_site_of_the_clean_cell_A": 1.4, "guest_to_neighbours_A": {"Cu": [1.94, 1.97, 2.01, 2.03, 2.12, 2.22]}, "guest_Voronoi_volume_A3": 9.3, "largest_move_of_the_host_A": 0.83, "guest_Bader_charge_e": -1.13, "segregation_energy_eV": -0.96}}, {"form": "interstitial, 1.2 Å from the plane", "such_places_per_nm2": 6.14, "r²SCAN": {"nearest_site_of_the_clean_cell_A": 1.6, "guest_to_neighbours_A": {"Cu": [2.01, 2.02, 2.02, 2.09, 2.14, 2.31]}, "guest_Voronoi_volume_A3": 9.4, "largest_move_of_the_host_A": 0.54, "guest_Bader_charge_e": -1.09, "segregation_energy_eV": -0.86}}, {"form": "in place of Cu, 2.6 Å from the plane (the tightest site)", "such_places_per_nm2": 6.14, "r²SCAN": {"site_without_the_guest": {"neighbours": "12 Cu at a mean 2.52 Å", "Voronoi_volume_A3": 11.3}, "guest_off_that_site_A": 1.21, "guest_to_neighbours_A": {"Cu": [1.96, 1.98, 2.0, 2.08, 2.08]}, "guest_Voronoi_volume_A3": 10.6, "largest_move_of_the_host_A": 0.65, "guest_Bader_charge_e": -1.1, "segregation_energy_eV": -0.17}}], "lowest_form": {"segregation_energy_eV": {"r²SCAN": -1.21, "PBEsol": -1.24, "RPBE": -1.05}, "agreement": "The methods agree on the sign. In r²SCAN, PBEsol and RPBE the boundary binds the guest. They span 0.19 eV, or 15% of the largest."}, "cohesion": {"method": "The cell is parted at the weakest cut that was found for the clean boundary (others may be as weak) by 13 Å of vacuum, with a dipole correction, and relaxed. The change in the work of separation is the guest's energy on the faces less that in its lowest form at the boundary (Rice and Wang's measure), so a positive one strengthens it and a negative one embrittles it. This is ideal brittle parting, with no plasticity, and it matters only as far as the guest gathers there. r²SCAN relaxed 5 of the potential's forms on the faces.", "lab_check": "This sort passed its lab check, of the sign of a guest's effect on cohesion in metals. Most of those measurements are loose, and the size of the change is unchecked.", "with_the_guest_in_its_lowest_form_on_or_just_under_either_face": {"form": "added, 0.7 Å beyond the outermost plane of a face", "r²SCAN": {"guest_to_neighbours_A": {"Cu": [1.85, 1.86, 1.9]}, "largest_move_of_the_host_A": 0.17, "guest_Bader_charge_e": -1.02, "change_in_work_function_eV": 0.3, "segregation_energy_eV": -2.08}, "change_in_work_of_separation_eV_per_guest": {"r²SCAN": -0.87, "PBEsol": -0.98, "RPBE": -0.96}, "at_this_coverage": {"r²SCAN": {"J_m2": -0.14, "percent_of_the_clean_work": -5.1}}, "agreement": "The methods agree on the sign. In r²SCAN, PBEsol and RPBE it lowers the work of separation of the boundary. They span 0.11 eV, or 11% of the largest."}, "with_the_guest_left_where_that_cut_finds_it": {"form": "in place of Cu, 0.2 Å beneath the outermost plane of a face", "r²SCAN": {"site_without_the_guest": {"neighbours": "6 Cu at a mean 2.46 Å"}, "guest_off_that_site_A": 0.88, "guest_to_neighbours_A": {"Cu": [1.88, 1.99, 2.04, 2.08]}, "largest_move_of_the_host_A": 0.38, "guest_Bader_charge_e": -1.07, "change_in_work_function_eV": 0.07, "segregation_energy_eV": -1.75}, "change_in_work_of_separation_eV_per_guest": {"r²SCAN": -0.54, "PBEsol": -0.62, "RPBE": -0.56}, "at_this_coverage": {"r²SCAN": {"J_m2": -0.09, "percent_of_the_clean_work": -3.1}}, "agreement": "The methods agree on the sign. In r²SCAN, PBEsol and RPBE it lowers the work of this parting, which isn't the easiest. They span 0.08 eV, or 13% of the largest."}}, "structure": {"about": "The lowest form at the boundary, relaxed in r²SCAN, in Å, from the guest outwards. The boundary is normal to z.", "cell": [[8.258, 5.263, 0.0], [-2.064, 10.526, 0.0], [0.0, 0.0, 24.396]], "atoms": "O 0.00 0.00 0.00; Cu 1.85 0.67 -0.02; Cu -0.67 1.88 0.00; Cu -0.64 -0.10 1.90; Cu -0.63 -0.09 -1.91; Cu 1.30 -1.84 0.00; Cu -0.72 -2.57 -1.28; Cu -0.73 -2.59 1.28; Cu 1.39 -1.51 -2.44; Cu 1.38 -1.53 2.45; Cu -2.81 -1.09 -1.15; Cu -2.82 -1.10 1.15; Cu 1.37 2.74 1.35; Cu 1.37 2.75 -1.35; Cu -2.74 1.33 1.60; Cu -2.72 1.34 -1.61; Cu 1.43 0.92 3.04; Cu 1.44 0.93 -3.04; Cu -0.69 2.31 2.71; Cu -0.68 2.32 -2.71; Cu 3.43 -1.04 1.18; Cu 3.43 -1.03 -1.17; Cu 3.53 1.38 1.64; Cu 3.54 1.39 -1.65; Cu -2.74 3.23 0.00; Cu -0.66 -1.88 -3.75; Cu -0.67 -1.89 3.75; Cu -2.72 -3.40 -0.01; Cu 1.44 -3.87 -1.51; Cu 1.44 -3.88 1.49; Cu -2.70 -0.43 -3.46; Cu -0.71 4.20 1.17; Cu -2.71 -0.44 3.46; Cu -0.70 4.21 -1.16; Cu -0.63 0.53 4.44; Cu -0.63 0.54 -4.44; Cu -4.55 0.50 -0.03; Cu 3.42 3.24 0.00; Cu 3.44 -3.31 -0.01; Cu -0.44 -4.76 -0.04; Cu -2.72 -2.89 -2.76; Cu -2.73 -2.90 2.76; Cu 3.45 -0.45 3.53; Cu 3.46 -0.44 -3.52; Cu 1.43 4.77 0.01; Cu 1.40 -0.89 4.87; Cu 1.41 -0.88 -4.87; Cu 1.37 3.34 3.81; Cu 1.37 3.35 -3.80; Cu -2.79 3.78 2.40; Cu -2.78 3.80 -2.39; Cu 3.46 -2.89 -2.75; Cu 3.45 -2.90 2.76; Cu -0.61 -4.31 -3.04; Cu -0.61 -4.32 3.04; Cu -2.73 1.97 4.13; Cu -2.73 1.98 -4.14; Cu 1.41 -3.32 -4.14; Cu 1.41 -3.33 4.14; Cu 3.40 3.81 2.42; Cu 3.41 3.82 -2.42; Cu -4.84 2.66 1.32; Cu -4.84 2.68 -1.33; Cu 3.47 1.97 4.14; Cu -4.76 0.95 -3.09; Cu 3.47 1.98 -4.15; Cu -4.77 0.94 3.09; Cu 1.37 5.27 2.23; Cu 1.39 5.28 -2.22; Cu 1.41 1.54 5.55; Cu 1.41 1.55 -5.56; Cu -0.69 4.79 3.51; Cu -0.68 4.80 -3.50; Cu -0.68 2.95 5.19; Cu -0.67 2.96 -5.19; Cu -2.72 -2.27 -5.20; Cu -2.73 -2.28 5.20; Cu -2.71 -5.26 -2.21; Cu -2.73 -5.27 2.22; Cu -0.65 -1.27 -6.24; Cu -0.65 -1.28 6.24; Cu -2.67 -5.84 0.01; Cu -2.70 0.16 -5.91; Cu -2.71 0.16 5.90; Cu 3.47 -2.29 -5.21; Cu 3.46 -2.30 5.22; Cu -0.64 -3.69 -5.55; Cu -0.65 -3.70 5.55; Cu 3.48 0.15 5.94; Cu 3.48 0.16 -5.94; Cu -0.64 1.14 6.94; Cu -0.64 1.15 -6.94; Cu -2.70 -4.69 -4.56; Cu -2.71 -4.70 4.56; Cu 1.40 -2.70 -6.63; Cu 1.40 -2.71 6.63; Cu 3.47 4.39 4.86; Cu 3.48 4.40 -4.86; Cu 1.43 -0.26 -7.33; Cu 1.43 -0.27 7.33; Cu -4.77 1.57 -5.57; Cu -4.78 1.56 5.58; Cu 1.42 5.81 4.58; Cu 1.42 5.82 -4.57; Cu 1.40 3.96 6.26; Cu 1.41 3.97 -6.25; Cu -2.73 2.58 -6.62; Cu -2.73 2.57 6.62; Cu -0.67 -6.12 -4.86; Cu -0.68 -6.13 4.86; Cu 3.47 2.57 6.62; Cu 3.47 2.57 -6.62; Cu -0.66 5.40 5.94; Cu -0.65 5.40 -5.93; Cu -2.72 -1.68 -7.62; Cu -2.72 -1.69 7.62; Cu -0.66 3.56 -7.63; Cu -0.67 3.56 7.63; Cu 1.41 2.15 8.05; Cu 1.41 2.16 -8.05; Cu -2.70 -4.10 -6.98; Cu -2.70 -4.10 6.98; Cu 3.47 -1.70 -7.63; Cu 3.46 -1.70 7.64; Cu -2.74 -7.16 -3.81; Cu -2.75 -7.17 3.81; Cu -0.65 -3.09 -8.05; Cu -0.65 -3.10 8.05; Cu -0.63 -0.68 -8.67; Cu -0.63 -0.68 8.67; Cu -2.69 0.78 -8.38; Cu -2.69 0.77 8.38; Cu 3.50 0.77 -8.39; Cu 3.50 0.77 8.39; Cu -0.64 -5.51 -7.33; Cu -0.64 -5.52 7.33; Cu -2.72 -6.54 -6.26; Cu 1.38 -2.07 -9.12; Cu 1.38 -2.08 9.12; Cu -2.72 -6.55 6.26; Cu 3.49 5.00 7.33; Cu 3.49 5.01 -7.33; Cu 1.42 6.41 6.99; Cu 1.43 6.42 -6.99; Cu -0.64 1.76 -9.43; Cu -0.64 1.76 9.43; Cu -4.78 2.17 -8.06; Cu -4.78 2.16 8.06; Cu 1.44 -4.50 -8.39; Cu 1.43 -4.50 8.39; Cu 1.43 4.57 8.68; Cu 1.43 4.58 -8.68; Cu 1.47 0.33 -9.80; Cu 1.47 0.33 9.81; Cu -2.75 3.19 -9.12; Cu -2.75 3.19 9.12; Cu 3.45 3.19 9.12; Cu 3.45 3.19 -9.12; Cu -2.71 -1.12 -9.98; Cu -2.71 -1.13 9.98; Cu -2.70 -3.49 -9.44; Cu -2.70 -3.49 9.44; Cu 3.48 -1.13 -9.98; Cu 3.48 -1.13 9.99; Cu 3.49 -3.49 -9.44; Cu 3.49 -3.50 9.44; Cu -0.65 4.13 -9.98; Cu -0.65 4.13 9.98; Cu -2.70 -5.94 -8.68; Cu -2.70 -5.94 8.68; Cu -0.69 -2.48 -10.60; Cu -0.69 -2.48 10.61; Cu -0.60 -4.93 -9.80; Cu -0.60 -4.93 9.80; Cu -0.63 -0.06 -11.03; Cu 1.37 2.78 -10.60; Cu -0.63 -0.06 11.03; Cu 1.37 2.78 10.61; Cu -2.68 1.47 -10.88; Cu -2.68 1.47 10.88; Cu 3.51 1.47 -10.88; Cu 3.51 1.47 10.88; Cu 1.44 -3.80 -10.88; Cu 1.44 -3.80 10.88; Cu 3.53 5.60 -9.80; Cu 3.53 5.59 9.80; Cu -4.82 2.78 -10.60; Cu -4.82 2.78 10.61; Cu 1.43 5.20 -11.03; Cu 1.43 5.20 11.03; Cu 1.41 0.89 -12.20; Cu 1.15 -1.63 -12.20; Cu -0.67 2.27 -12.20; Cu -2.79 -0.56 -12.20; Cu -2.70 -5.33 -11.03; Cu -2.70 -5.33 11.03; Cu 3.40 -0.56 -12.20; Cu -2.74 -2.99 -12.20; Cu -0.66 -4.37 -12.20; Cu 3.45 -2.99 -12.20; Cu -2.98 3.63 -12.20; Cu -0.73 4.70 -12.20; Cu 3.21 3.63 -12.20; Cu -4.79 0.89 -12.20"}, "run_times": ["relaxations with the learned potential PET-MAD, which propose the guest's sites, 3 runs (108 to 204 atoms): 90 to 506 s each on 16 vCPUs (AMD EPYC, Intel Xeon).", "r²SCAN relaxation, 4 runs (108 to 109 atoms): 102 to 119 s each on 8 vCPUs (AMD EPYC).", "r²SCAN single point, with a search for lower electronic states, in the DFT code, 14 runs (108 to 205 atoms): 39 to 87 s each on one H200.", "PBEsol stresses of the perfect crystal, for its lattice, in the DFT code (1 atoms): 4 s on 16 vCPUs (AMD EPYC).", "PBEsol single point, with a search for lower electronic states, in the DFT code, 7 runs (108 to 205 atoms): 24 to 51 s each on one H200.", "RPBE stresses of the perfect crystal, for its lattice, in the DFT code (1 atoms): 5 s on 16 vCPUs (AMD EPYC).", "RPBE single point, with a search for lower electronic states, in the DFT code, 7 runs (108 to 205 atoms): 30 to 57 s each on one H200.", "r²SCAN relaxation, 14 runs (204 to 205 atoms): 215 to 670 s each on 16 vCPUs (AMD EPYC, Intel Xeon).", "r²SCAN single point, with a search for lower electronic states, in the DFT code (204 atoms): 786 s on 32 vCPUs (AMD EPYC).", "r²SCAN relaxation, 7 runs (204 to 205 atoms): 17 to 25 s each on one H200."]}